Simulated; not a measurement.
{"property": "ideal tensile strength", "host": "TiN", "host_structure": "rock-salt", "load": "tension along [1 0 0]", "guest": "Fe on 1 of 8 Ti sites", "cell": "Ti7FeN8", "series": ["The ideal strength of rock-salt TiN in tension along [1 0 0], with a guest on 1 of 8 Ti sites", "The ideal strength of rock-salt TiN in tension along [1 0 0], by its share of Fe on Ti sites"], "definition": "The crystal is stretched along [1 0 0], which is z, with its atoms and the other five stresses relaxed. The x axis is along [0 1 0]. The guests form an ordered, neutral superlattice, whether or not so much would dissolve. Its planes of guests can set the peak, so a random solution's strength may be quite different. The ideal strength is the first peak of the true stress against the engineering strain, along a path that keeps the cell's periodicity and the symmetry that the load leaves. It is an upper bound for a crystal with no defects, and real ones usually fail far below it.", "method": "r²SCAN, PBEsol and RPBE each relaxed the crystal and followed its own path, in VASP 6.6.1 (a patched build), in a cell of 16 atoms with 729 k-points and Methfessel–Paxton smearing of 0.2 eV. All values are from plane waves to 600 eV and the PAW datasets Ti_sv_GW, Fe_sv_GW and N_GW_new. Stresses were corrected for the basis's Pulay stress. An optimiser of ours relaxed whatever the load's symmetry leaves free, until what was left should change the stress by about 1% or 0.02 GPa, though a point, even the peak, can be some 6% high where the crystal is about to give way. The highest point was then nudged, within that symmetry, and relaxed again more tightly. A fall of under 2% or 0.12 GPa isn't counted as a peak. The peak is the highest calculated point, so its strain can be off by half a step, and its stress can be about 2% low. The runs had collinear spin, from a moment on the guest. With no load, the cell was also relaxed from a shake, which found nothing over 0.015 eV lower. The pure host that it's compared with was followed in the same supercell, with only the symmetry of the guest's site, so that it too can give way by a soft phonon that those allow. The pure host's path, on its own usual k-mesh, was tested near its highest stress, and further back if it was unstable there. The test took the phonons by finite displacements (Phonopy), at the 16 wavevectors of a supercell of 32 atoms with 216 k-points, and long waves in every direction from the elastic constants under that stress. It misses instabilities at other wavevectors, and any that has healed by that strain. Wavevectors are in the conventional cell's reciprocal vectors. There is no spin–orbit coupling, zero-point motion or temperature.", "known_errors": "Values of this sort haven't been checked against measurements. In a sample of cases, a finer k-mesh with less smearing moved most peaks by under 1%, but several metals' by up to 7%. Where a curve pauses, the mesh can also decide whether that pause counts as the first peak, and so change the value severalfold. Single points in a second code, our DFT code, on the same structures gave most peak stresses within 2%, and all over 1 GPa within 6%. A metal's first slope is less certain than its peak. In tests of a metal with a guest, the finer mesh moved changes from the pure host of under 20% by up to 2 percentage points, so a smaller change means little.", "peak_stress_GPa": {"r2SCAN": 32.3, "PBEsol": 31.9, "RPBE": 26.3}, "strain_at_the_peak_percent": {"r2SCAN": 15.0, "PBEsol": 13.1, "RPBE": 15.0}, "how_the_path_ends": {"r2SCAN, PBEsol and RPBE": "The stress passes through a smooth peak."}, "earlier_instability": "Whether a distortion that the path forbids sets in earlier wasn't tested. In r²SCAN, in the pure host, the path becomes unstable at about 7.6% strain and 28.1 GPa, which is 83% of its highest stress of 34.1 in its own cell, by a soft phonon at q = (0.5, 0, -0.5). So the guest's cell may not reach its peak either.", "pure_host_peak_stress_on_the_same_k_points_GPa": {"r2SCAN": 34.0, "PBEsol": 35.5, "RPBE": 28.3}, "change_from_the_pure_host_percent": {"PBEsol": -10.1}, "agreement_on_the_change": "The methods agree on the sign. They span 5 percentage points, or 67% of their mean size.", "unstrained_crystal": {"space_group": "Fm-3m (225)", "conventional_cell_to_which_the_indices_refer_as_a_mean_over_the_supercell": {"r2SCAN": {"a_ang": 4.231}, "PBEsol": {"a_ang": 4.201}, "RPBE": {"a_ang": 4.273}}, "volume_that_the_guest_adds_good_to_about_1_r2SCAN_ang3": 0.0, "guest_moment_r2SCAN_muB": 3.41, "structure_r2SCAN": {"cell_ang": [[4.231, 4.231, 0.0], [-4.231, 0.0, 4.231], [0.0, -4.231, 4.231]], "atoms_ang": ["N 2.116 2.116 2.116", "Ti 2.116 0.000 2.116", "N 0.000 -2.082 4.231", "Ti 0.000 2.116 2.116", "N -2.082 0.000 4.231", "Ti -2.116 -2.116 4.231", "N 0.000 0.000 6.314", "Ti 2.116 2.116 0.000", "N 0.000 0.000 2.149", "Ti 0.000 -2.116 2.116", "N 2.082 0.000 4.231", "Ti -2.116 0.000 2.116", "N 0.000 2.082 4.231", "Ti 0.000 0.000 4.231", "N -2.116 -2.116 6.347", "Fe 0.000 0.000 0.000"]}}, "path_r2SCAN": {"columns": ["strain_percent", "stress_GPa", "energy_meV_per_atom", "volume_change_percent", "strain_along_x_percent", "strain_along_y_percent", "the_Fe–N_bond_that_stretches_most_ang", "moment_muB_per_cell"], "rows": ["0.0 | -0.01 | 0.0 | 0.0 | 0.0 | 0.0 | 2.149 | 3.55", "1.0 | 4.72 | 1.5 | 0.6 | -0.2 | -0.2 | 2.176 | 3.53", "2.5 | 10.9 | 8.5 | 1.5 | -0.5 | -0.5 | 2.218 | 3.49", "5.0 | 19.1 | 30.8 | 3.1 | -0.9 | -0.9 | 2.288 | 3.43", "7.5 | 25.1 | 63.0 | 4.8 | -1.3 | -1.3 | 2.359 | 3.39", "10.0 | 29.1 | 102.2 | 6.5 | -1.6 | -1.6 | 2.43 | 3.39", "12.5 | 31.4 | 145.6 | 8.2 | -1.9 | -1.9 | 2.499 | 3.36", "15.0 | 32.3 | 191.0 | 9.9 | -2.2 | -2.2 | 2.567 | 3.29", "17.5 | 32.0 | 236.4 | 11.6 | -2.5 | -2.5 | 2.638 | 3.21", "20.0 | 30.9 | 280.6 | 13.3 | -2.9 | -2.9 | 2.708 | 3.22"]}, "path_PBEsol_strain_percent_and_stress_GPa": "0.0 0.0; 1.0 4.94; 2.5 11.4; 5.0 20.0; 7.5 26.2; 10.0 29.9; 12.5 31.8; 13.1 31.9; 13.4 31.8; 13.8 29.6", "path_RPBE_strain_percent_and_stress_GPa": "0.0 0.01; 1.0 4.03; 2.5 9.29; 5.0 16.2; 7.5 21.2; 10.0 24.4; 12.5 26.0; 15.0 26.3; 17.5 25.7", "at_the_highest_stress_r2SCAN": {"space_group": "I4/mmm (139)", "stresses_xx_yy_zz_yz_xz_xy_GPa_tension_positive": [0.02, 0.02, 32.3, 0.0, 0.0, 0.0], "bonds_in_the_cell_with_their_lengths_unstrained_and_here_ang": ["2 Fe–N: 2.15 to 2.57", "12 Ti–N: 2.12 to 2.43", "2 Ti–N: 2.08 to 2.30", "4 Ti–N: 2.08 to 2.05", "24 Ti–N: 2.12 to 2.07", "4 Fe–N: 2.15 to 2.09"], "structure": {"cell_ang": [[4.136, 4.136, 0.0], [-4.136, 0.0, 4.866], [0.0, -4.136, 4.866]], "atoms_ang": ["N 2.068 2.068 2.433", "Ti 2.068 0.000 2.433", "N 0.000 -2.049 4.866", "Ti 0.000 2.068 2.433", "N -2.049 0.000 4.866", "Ti -2.068 -2.068 4.866", "N 0.000 0.000 7.165", "Ti 2.068 2.068 0.000", "N 0.000 0.000 2.567", "Ti 0.000 -2.068 2.433", "N 2.049 0.000 4.866", "Ti -2.068 0.000 2.433", "N 0.000 2.049 4.866", "Ti 0.000 0.000 4.866", "N -2.068 -2.068 7.299", "Fe 0.000 0.000 0.000"]}}, "run_times": ["r²SCAN relaxation of the crystal, in VASP, 2 runs (2 atoms): 29 to 165 s each on 16 vCPUs (AMD EPYC).", "r²SCAN relaxations of the crystal with its guest, in VASP (16 atoms): 4,863 s on 32 vCPUs (AMD EPYC).", "r²SCAN relaxations along the path, in VASP, 11 runs (16 atoms): 751 to 2,646 s each on 32 vCPUs (AMD EPYC, Intel Xeon).", "r²SCAN relaxations along the path, in VASP (2 atoms): 440 s on 16 vCPUs (AMD EPYC).", "r²SCAN phonons and stiffness of the unstrained crystal, in VASP (32 atoms): 1,745 s on 32 vCPUs (AMD EPYC).", "r²SCAN phonons and stiffness of the strained crystal, in VASP, 3 runs (32 atoms): 2,077 to 3,383 s each on 32 vCPUs (AMD EPYC, Intel Xeon).", "r²SCAN relaxation of the crystal, in VASP (16 atoms): 122 s on 32 vCPUs (AMD EPYC).", "PBEsol relaxation of the crystal, in VASP, 2 runs (16 atoms): 198 to 397 s each on 32 vCPUs (AMD EPYC, Intel Xeon).", "PBEsol relaxations along the path, in VASP, 10 runs (16 atoms): 802 to 2,801 s each on 32 vCPUs (AMD EPYC, Intel Xeon).", "RPBE relaxation of the crystal, in VASP, 2 runs (16 atoms): 113 to 714 s each on 32 vCPUs (AMD EPYC).", "RPBE relaxations along the path, in VASP, 7 runs (16 atoms): 800 to 1,544 s each on 32 vCPUs (AMD EPYC, Intel Xeon)."]}